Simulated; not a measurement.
{"formula": "Fr2RbPdF6", "space_group": "I4/mmm", "property": "magnetic ground state among collinear orders", "method": {"name": "r²SCAN", "program": "dft", "known_error": "On insulators without a U in our tests, it told rightly whether a magnet has a net moment or is an antiferromagnet in 124 of 135, missed measured ordered moments by 0.4 μB on average, and gave an order to 9 of 22 that really have none."}, "notes": ["The moments are spins alone, and a site's is that within a sphere whose radius is about 0.4 of its atom's shortest bond.", "A label such as F1 counts that element's sites, in the structure's order.", "The values with spin–orbit coupling rest on a further run, with no atom moved and the spins started along c. All the others leave it out.", "Nearly all the compounds of Fr from which the hull is built are copies of like elements' compounds, so a missing competing phase is likelier than usual."], "caution": "Some of these results are doubtful; see the notes after them.", "structure": {"cell": {"a": 6.55, "c": 9.706}, "sites": [["Fr", "4d", 0, 0.5, 0.25], ["Rb", "2a", 0, 0, 0], ["Pd", "2b", 0, 0, 0.5], ["F", "4e", 0, 0, 0.2746], ["F", "8h", 0.2877, 0.2877, 0]], "relaxed_in": "r²SCAN", "starting_structure": "a guess, made by putting other elements into another crystal's structure, with its cell estimated from like compounds, by learned potentials and a fit to DFT's volumes"}, "values": {"magnetic_order": "antiferromagnetic", "kind_of_order_is_decided_in_this_method": true, "net_moment_μB_per_formula_unit": 0.0, "site_moments_μB": {"Pd": [0.61, -0.61], "F1": [0.12, -0.12]}, "with_spin_orbit": {"sizes_of_spin_moments_μB": {"Pd": 0.6}}, "without_it_on_the_same_k_points": {"sizes_of_spin_moments_μB": {"Pd": 0.61}}, "list_of_orders": [{"order": "the ground state's order (spins opposed in half of the Pd–Pd pairs at 6.55 Å and half at 6.71 Å)", "energy_meV_per_magnetic_atom": -0.7}, {"order": "parallel spins", "energy_meV_per_magnetic_atom": 0}, {"order": "spins opposed in all of the Pd–Pd pairs at 6.55 Å and half at 6.71 Å", "energy_meV_per_magnetic_atom": 0.1}, {"order": "spins opposed in none of the Pd–Pd pairs at 6.55 Å and all at 6.71 Å", "energy_meV_per_magnetic_atom": 0.1}]}, "ground_state": {"method": "r²SCAN", "program": "dft", "energy_above_hull_meV_per_atom": 0}, "notes_on_the_results": {"notes": ["By their coarse meshes of k-points, the list's energies can be several meV off.", "The lowest orders that were compared lie within 1 meV per magnetic atom of each other, so in this method the crystal would order only below about 10 K, if at all, unless other pairs of spins couple more strongly.", "Spins are opposed in half of the Pd–Pd pairs at 6.55 Å and in half at 6.71 Å. The spins form alternating (101) layers, 5.4 Å apart. With its spins parallel, the net moment is 1.00 μB per formula unit, which counts the spin outside the spheres too.", "This is the lowest state found from five collinear starts. The list's distances and energies, per Pd, are from rougher runs with fewer k-points, on the structure relaxed from parallel spins. With the full k-points, and relaxed only where that promised a gain, this state lies 0.8 meV per Pd below parallel spins. Relaxing this order promised next to no gain, so its structure is the one to which the parallel start relaxed. The list leaves out the state without moments, which lies at +396.", "Without a U, the gap in r²SCAN of a compound with moments on an open d shell can be several times too narrow."]}}